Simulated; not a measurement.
{"solid": "MoI2", "about": "A crystal that was tested as a rival to conductors in their atomic layer deposition. It may be unstable, or no solid at these temperatures. It was relaxed from a database's structure, with no shaking. No other forms were searched, so this needn't be the lowest or the usual one.", "method": "Plane-wave PAW DFT, with no Hubbard U or spin–orbit coupling. rev-vdW-DF2 made the structures, and the other functionals are single points on those. Each energy had a search for lower electronic states, and is extrapolated to no smearing. optB88-vdW is close kin to rev-vdW-DF2, so their agreement shows little, and RPBE has no dispersion, which leaves layered and molecular crystals strained or unbound. Every functional's thermal terms come from rev-vdW-DF2's harmonic phonons (by phonopy), at a fixed volume, with no electronic, magnetic or configurational entropy. Melting, sublimation and other changes of phase are ignored.", "lab_check": "This sort of solid hasn't been checked against measurements here.", "formation_in_eV_an_atom": {"from": "solid Mo and I₂ as an ideal gas at 1 bar", "static_energy": {"rev-vdW-DF2": -0.62, "r²SCAN+rVV10": -0.706, "optB88-vdW": -0.674, "RPBE": -0.389}, "agreement_on_that": "The methods agree on the sign, and range over 0.32 eV an atom, or 53% of their mean.", "enthalpy_at_298_K": {"rev-vdW-DF2": -0.606, "r²SCAN+rVV10": -0.692, "optB88-vdW": -0.66, "RPBE": -0.375}, "free_energy_at_200_°C": {"rev-vdW-DF2": -0.338, "r²SCAN+rVV10": -0.424, "optB88-vdW": -0.391, "RPBE": -0.107}, "free_energy_at_300_°C": {"rev-vdW-DF2": -0.283, "r²SCAN+rVV10": -0.369, "optB88-vdW": -0.337, "RPBE": -0.052}, "free_energy_at_400_°C": {"rev-vdW-DF2": -0.229, "r²SCAN+rVV10": -0.315, "optB88-vdW": -0.283, "RPBE": 0.002}}, "in_rev-vdW-DF2": {"space_group": "Cmce (64)", "volume_in_Å³_an_atom": 35.44, "shortest_distances_in_Å": {"I–Mo": 2.788, "Mo–Mo": 2.666}, "structure": {"cell": {"a_Å": 10.182, "b_Å": 10.182, "c_Å": 12.641, "alpha": 90.0, "beta": 90.0, "gamma": 76.79}, "fractional_positions": "Mo 0.3656 0.6344 0.4349; Mo 0.6344 0.3656 0.5651; Mo 0.1344 0.8656 0.9349; Mo 0.8656 0.1344 0.0651; Mo 0.4348 0.5652 0.6344; Mo 0.5652 0.4348 0.3656; Mo 0.0652 0.9348 0.1344; Mo 0.9348 0.0652 0.8656; Mo 0.3821 0.3821 0.5000; Mo 0.1179 0.1179 0.0000; Mo 0.6179 0.6179 0.5000; Mo 0.8821 0.8821 0.0000; I 0.1677 0.5851 0.5728; I 0.5851 0.1677 0.4272; I 0.3323 0.9149 0.0728; I 0.9149 0.3323 0.9272; I 0.8323 0.4149 0.4272; I 0.4149 0.8323 0.5728; I 0.6677 0.0851 0.9272; I 0.0851 0.6677 0.0728; I 0.3041 0.4498 0.2910; I 0.4498 0.3041 0.7090; I 0.1959 0.0502 0.7910; I 0.0502 0.1959 0.2090; I 0.6959 0.5502 0.7090; I 0.5502 0.6959 0.2910; I 0.8041 0.9498 0.2090; I 0.9498 0.8041 0.7910; I 0.3486 0.6514 0.8487; I 0.6514 0.3486 0.1513; I 0.1514 0.8486 0.3487; I 0.8486 0.1514 0.6513; I 0.2047 0.2047 0.5000; I 0.2953 0.2953 0.0000; I 0.7953 0.7953 0.5000; I 0.7047 0.7047 0.0000"}, "phonons": {"atoms_in_the_supercell": 36, "highest_in_cm⁻¹_with_no_LO–TO_splitting": 291, "zero_point_energy_in_eV_an_atom": 0.025, "entropy_at_298_K_in_J/K_a_mole_of_formula_units": 124.3}}, "Kohn–Sham_gap_in_eV_on_the_k-mesh,_which_can_miss_the_band_edges_or_a_crossing": {"rev-vdW-DF2": 1.67, "r²SCAN+rVV10": 1.95, "optB88-vdW": 1.69, "RPBE": 1.71}, "run_times": ["rev-vdW-DF2 relaxation of a crystal (36 atoms): 24 s on 16 vCPUs (AMD EPYC).", "rev-vdW-DF2 single point, with a search for lower electronic states (36 atoms): 46 s on 16 vCPUs (AMD EPYC).", "r²SCAN+rVV10 single point, with a search for lower electronic states (36 atoms): 144 s on 16 vCPUs (AMD EPYC).", "optB88-vdW single point, with a search for lower electronic states (36 atoms): 32 s on 16 vCPUs (AMD EPYC).", "RPBE single point, with a search for lower electronic states (36 atoms): 23 s on 16 vCPUs (AMD EPYC).", "rev-vdW-DF2 forces for phonopy's finite displacements, in the DFT code (36 atoms): 147 s on 16 vCPUs (AMD EPYC)."]}